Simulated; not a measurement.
{"subject": "Diffusion of Sn in place of Al, with one Al vacancy, along the (112)[1-10] symmetric tilt boundary of CuAl2 (θ phase)", "series": ["Vacancies, alone or with a guest, diffusing along the (112)[1-10] symmetric tilt boundary of CuAl2 (θ phase), in which the moving element changes", "Diffusion of Sn in place of Al, with one Al vacancy, along grain boundaries of CuAl2 (θ phase), in which the boundary changes"], "method": "Plane-wave PAW r²SCAN, at a cutoff of 450 eV, with no spin–orbit coupling, zero-point energy, tunnelling or entropy. The periodic cell has 138 sites and one defect, 9.8 Å from its images. Its size is fixed, as are the atoms at its second boundary, 12.1 Å away. The perfect crystal's cell has 96 sites, and meshes that are about as dense. A learned potential proposed the defect's forms and the hops between them, some of several atoms at once, within about 4.5 Å of the boundary. An optimiser of ours then relaxed on r²SCAN's forces the forms that might be lowest, and the forms and saddles of the lowest routes, aiming at 0.03 eV/Å, on 6 k-points and with a Gaussian smearing of 0.25 eV. Those runs had no spin. It passed by those of the host's hops that the potential, corrected by the case's DFT results, put about 0.3 eV or more under their route's top. Hops in which atoms pass from site to site in a ring round the cell, or that take an antisite about half its width from the rest of the defect, were left out. Each relaxed hop was traced from end to end, in steps that move no atom by more than about 1 Å, so a short one may have no points but its ends and its top. No frequencies were calculated. Each energy is a single point on 31 k-points, with a search for lower electronic states, extrapolated from a smearing of 0.15 eV. There the program solves a few k-points and interpolates to the rest, and the search's trials take a coarser mesh. The other methods are such single points on r²SCAN's deciding structures, on 31 k-points, scaled to their own volume of CuAl2: PBEsol (360 eV, lengths × 1.0011) and RPBE (360 eV, lengths × 1.0199). Lengths, charges and moments are r²SCAN's. A route is a chain of hops that carries Sn on without end, at least partly along the named direction, and its migration barrier is its highest point over that defect's lowest form. A guest and its vacancy or extra atom travel together, within about half the cell's width, so routes on which they part are left out. Of the host's atoms only Al was sent from site to site, so forms and routes with antisites weren't sought, though any that turned up count. They could raise or lower the barrier. Each migration barrier counts from the lowest state in its own cell, so where the boundary binds the mover it can have a higher one than the crystal and still carry more.", "known_errors": "In random cases without a gap, a second search, twice as hard and on another potential, changed the easiest direction's value by 0.03 eV on average (2% of the mean value), and by over 0.1 eV in 4 of 32, and the other direction's by 0.02 eV on average (1% of the mean value), and by over 0.1 eV in 3 of 32. In tests, mostly of metals' grain boundaries, a new search in a cell of about twice the area changed the easiest direction's value by 0.15 eV on average (8% of the mean value), and by over 0.1 eV in 7 of 12, and the other direction's by 0.13 eV on average (6% of the mean value), and by over 0.1 eV in 3 of 11. One ordered boundary or interface at 0 K isn't a real one, which is more disordered and has many routes. ", "lab_check": "Too few measurements could be compared to pass or fail our migration barriers in conducting compounds. The mean error of r²SCAN was 1.56 eV for 3 loosely measured activation energies of guests in films of TiN (205% of their size, with all of ours too high). Such measurements disagree widely, and a film may have open gaps between its grains.", "clean_boundary": {"method": "r²SCAN", "crystal": "θ phase", "disorientation_deg": 59.03, "energy_J_m2": 0.232, "excess_volume_A": 0.06, "roomiest_hole_radius_A": 2.33, "roomiest_hole_radius_in_the_bulk_A": 1.85, "repeat_in_coincidence_cells": 2, "found_by": "A search of 14,672 trials on interatomic potentials, ranked by the learned PET-MAD, varied the grains' slide, the boundary's number of atoms and its repeat, at the crystal's composition. r²SCAN relaxed the lowest candidates, and this is the lowest of those that ended soundly, or the simplest that ties with it."}, "doubts": ["At the boundary a lone Al vacancy's lowest form has antisites in r²SCAN. Those weren't sought systematically beside the guest, so the pair may be only metastable, and its values don't compare with that vacancy's."], "in_the_perfect_crystal": [{"defect": "Sn in place of Al, with one Al vacancy", "searched": {"PET-MAD": {"starts": 122, "forms": 22, "paths": 63}, "r²SCAN": {"forms": 7, "paths": 6, "further_tops_looked_at": 2}}, "forms": [{"form": "A", "Sn": {"neighbours_A": {"Cu": [2.6, 2.6, 2.68, 2.68], "Al": [2.79, 3.01, 3.01, 3.01, 3.18, 3.18, 3.24, 3.24, 3.29, 3.29]}, "next_atom_beyond_those_A": 4.13, "Voronoi_volume_A3": 18.1, "from_the_nearest_Al_site_A": 0.17, "Bader_charge_e": -0.24}, "emptiest_Al_site_before_it_was_emptied": {"neighbours_A": {"Cu": [2.56, 2.56, 2.56, 2.56], "Al": [2.7, 2.85, 2.85, 3.07, 3.07, 3.07, 3.07, 3.19, 3.19, 3.19, 3.19]}, "next_atom_beyond_those_A": 4.24, "Voronoi_volume_A3": 15.6}, "nearest_atom_to_that_site_now_A": 2.6, "Sn_to_that_A": 2.71, "over_the_lowest_form_eV": {"r²SCAN": 0.0}}, {"form": "B", "Sn": {"neighbours_A": {"Cu": [2.75, 2.75, 2.75, 2.75], "Al": [2.96, 2.96, 2.96, 2.97, 3.12, 3.12, 3.16, 3.16]}, "next_atom_beyond_those_A": 3.63, "Voronoi_volume_A3": 19.8, "from_the_nearest_Al_site_A": 0.48, "Bader_charge_e": -0.07}, "emptiest_Al_site_before_it_was_emptied": {"neighbours_A": {"Cu": [2.56, 2.56, 2.56, 2.56], "Al": [2.7, 2.85, 2.85, 3.07, 3.07, 3.07, 3.07, 3.19, 3.19, 3.19, 3.19]}, "next_atom_beyond_those_A": 4.24, "Voronoi_volume_A3": 15.6}, "nearest_atom_to_that_site_now_A": 2.23, "Sn_to_that_A": 2.23, "over_the_lowest_form_eV": {"r²SCAN": 0.02}}, {"form": "C", "Sn": {"neighbours_A": {"Cu": [2.65, 2.65, 2.65, 2.65], "Al": [2.76, 3.01, 3.02, 3.07, 3.08, 3.08, 3.08, 3.19, 3.19, 3.38, 3.38]}, "next_atom_beyond_those_A": 4.1, "Voronoi_volume_A3": 16.9, "from_the_nearest_Al_site_A": 0.2, "Bader_charge_e": -0.34}, "emptiest_Al_site_before_it_was_emptied": {"neighbours_A": {"Cu": [2.56, 2.56, 2.56, 2.56], "Al": [2.7, 2.85, 2.85, 3.07, 3.07, 3.07, 3.07, 3.19, 3.19, 3.19, 3.19]}, "next_atom_beyond_those_A": 4.24, "Voronoi_volume_A3": 15.6}, "nearest_atom_to_that_site_now_A": 2.62, "Sn_to_that_A": 5.41, "over_the_lowest_form_eV": {"r²SCAN": 0.24}}, {"form": "D", "Sn": {"neighbours_A": {"Cu": [2.64, 2.64, 2.64, 2.65], "Al": [2.76, 3.0, 3.0, 3.09, 3.09, 3.1, 3.1, 3.23, 3.23, 3.27, 3.27]}, "next_atom_beyond_those_A": 4.16, "Voronoi_volume_A3": 16.8, "from_the_nearest_Al_site_A": 0.07, "Bader_charge_e": -0.35}, "emptiest_Al_site_before_it_was_emptied": {"neighbours_A": {"Cu": [2.56, 2.56, 2.56, 2.56], "Al": [2.7, 2.85, 2.85, 3.07, 3.07, 3.07, 3.07, 3.19, 3.19, 3.19, 3.19]}, "next_atom_beyond_those_A": 4.24, "Voronoi_volume_A3": 15.6}, "nearest_atom_to_that_site_now_A": 2.6, "Sn_to_that_A": 4.79, "over_the_lowest_form_eV": {"r²SCAN": 0.24}}], "main_hops": [{"hop": 1, "between_forms": ["A", "A"], "atoms_that_move_A": [["Sn", 2.57]], "Sn_at_the_top": {"neighbours_A": {"Cu": [2.44, 2.44]}, "next_atom_beyond_those_A": 2.86, "Voronoi_volume_A3": 20.2, "Bader_charge_e": -0.14}, "top_over_its_two_ends_eV": {"r²SCAN": [0.62, 0.62]}, "top_over_the_lowest_form_eV": {"r²SCAN": 0.62}}, {"hop": 2, "between_forms": ["C", "one that isn't listed"], "atoms_that_move_A": [["Al", 2.58]], "Al_at_the_top": {"neighbours_A": {"Cu": [2.34, 2.34]}, "next_atom_beyond_those_A": 2.76, "Voronoi_volume_A3": 19.0, "Bader_charge_e": 1.21}, "top_over_the_lowest_form_eV": {"r²SCAN": 0.76}}, {"hop": 3, "between_forms": ["C", "D"], "atoms_that_move_A": [["Al", 2.65]], "Al_at_the_top": {"neighbours_A": {"Al": [2.77, 2.78, 2.78, 2.78, 2.95, 2.95], "Cu": [3.22, 3.22, 3.22, 3.22, 3.22, 3.22, 3.23, 3.23]}, "next_atom_beyond_those_A": 3.66, "Voronoi_volume_A3": 19.8}, "top_over_its_two_ends_eV": {"r²SCAN": [0.56, 0.56]}, "top_over_the_lowest_form_eV": {"r²SCAN": 0.8}}], "lowest_route_in_any_direction": {"hops_in_a_repeat": 10, "repeat_A": 4.87, "highest_hop": 3, "migration_barrier_eV": {"r²SCAN": 0.8, "PBEsol": 0.71, "RPBE": 0.74}}}], "at_the_boundary": [{"defect": "Sn in place of Al, with one Al vacancy", "searched": {"PET-MAD": {"starts": 732, "forms": 422, "paths": 490}, "r²SCAN": {"forms": 44, "paths": 37, "further_tops_looked_at": 18}}, "forms": [{"form": "A", "Sn": {"height_A": 1.01, "neighbours_A": {"Cu": [2.66, 2.78, 2.96], "Al": [2.87, 3.04, 3.05, 3.1, 3.16, 3.26, 3.28, 3.3, 3.35, 3.38]}, "next_atom_beyond_those_A": 3.4, "Voronoi_volume_A3": 20.4, "from_the_nearest_Al_site_A": 0.27}, "emptiest_Al_site_before_it_was_emptied": {"height_A": 0.22, "neighbours_A": {"Cu": [2.43, 2.46, 2.49], "Al": [2.66, 2.68, 2.82, 2.92, 2.94, 2.96, 2.99, 3.01, 3.06]}, "next_atom_beyond_those_A": 3.76, "Voronoi_volume_A3": 14.9}, "nearest_atom_to_that_site_now_A": 1.75, "Sn_to_that_A": 2.42, "over_the_lowest_form_eV": {"r²SCAN": 0.0}}, {"form": "B", "Sn": {"height_A": 1.07, "neighbours_A": {"Cu": [2.56, 2.63, 2.68, 2.86], "Al": [2.8, 3.01, 3.03, 3.17, 3.19]}, "next_atom_beyond_those_A": 3.3, "Voronoi_volume_A3": 18.4, "from_the_nearest_Al_site_A": 0.25}, "emptiest_Al_site_before_it_was_emptied": {"height_A": 0.22, "neighbours_A": {"Cu": [2.43, 2.46, 2.49], "Al": [2.66, 2.68, 2.82, 2.92, 2.94, 2.96, 2.99, 3.01, 3.06]}, "next_atom_beyond_those_A": 3.76, "Voronoi_volume_A3": 14.9}, "nearest_atom_to_that_site_now_A": 1.6, "Sn_to_that_A": 2.83, "host_atoms_well_off_their_sites": 1, "over_the_lowest_form_eV": {"r²SCAN": 0.28}}, {"form": "C", "Sn": {"height_A": 0.3, "neighbours_A": {"Cu": [2.6, 2.62, 2.79], "Al": [2.78, 2.83, 2.88, 2.97, 2.98, 3.02, 3.22]}, "next_atom_beyond_those_A": 3.28, "Voronoi_volume_A3": 17.8, "from_the_nearest_Al_site_A": 0.25}, "emptiest_Al_site_before_it_was_emptied": {"height_A": 0.22, "neighbours_A": {"Cu": [2.43, 2.46, 2.49], "Al": [2.66, 2.68, 2.82, 2.92, 2.94, 2.96, 2.99, 3.01, 3.06]}, "next_atom_beyond_those_A": 3.76, "Voronoi_volume_A3": 14.9}, "nearest_atom_to_that_site_now_A": 1.34, "Sn_to_that_A": 4.66, "host_atoms_well_off_their_sites": 1, "over_the_lowest_form_eV": {"r²SCAN": 0.66}}, {"form": "D", "Sn": {"height_A": 0.35, "neighbours_A": {"Cu": [2.59, 2.61, 2.64, 2.71], "Al": [2.66, 2.77, 2.99, 3.05, 3.1, 3.1, 3.16, 3.2]}, "next_atom_beyond_those_A": 3.7, "Voronoi_volume_A3": 16.9, "from_the_nearest_Al_site_A": 0.17}, "emptiest_Al_site_before_it_was_emptied": {"height_A": 1.32, "neighbours_A": {"Cu": [2.51, 2.52, 2.56, 3.12], "Al": [2.72, 2.83, 2.91, 2.96, 3.01, 3.09, 3.09, 3.13]}, "next_atom_beyond_those_A": 3.21, "Voronoi_volume_A3": 16.2}, "nearest_atom_to_that_site_now_A": 0.73, "Sn_to_that_A": 2.96, "host_atoms_well_off_their_sites": 2, "over_the_lowest_form_eV": {"r²SCAN": 0.78}}, {"form": "E", "Sn": {"height_A": 0.18, "neighbours_A": {"Cu": [2.58, 2.61, 2.74], "Al": [2.76, 2.84, 2.91, 2.91, 3.03, 3.06, 3.11, 3.2, 3.33]}, "next_atom_beyond_those_A": 3.86, "Voronoi_volume_A3": 17.3, "from_the_nearest_Al_site_A": 0.23}, "emptiest_Al_site_before_it_was_emptied": {"height_A": 0.68, "neighbours_A": {"Cu": [2.45, 2.5, 2.52, 2.56, 2.61, 2.77], "Al": [2.66, 2.7, 2.76, 2.84, 2.9, 3.08]}, "next_atom_beyond_those_A": 3.63, "Voronoi_volume_A3": 13.7}, "nearest_atom_to_that_site_now_A": 1.92, "Sn_to_that_A": 4.15, "host_atoms_well_off_their_sites": 1, "over_the_lowest_form_eV": {"r²SCAN": 0.84}}, {"form": "F", "Sn": {"height_A": 0.03, "neighbours_A": {"Cu": [2.57, 2.57, 2.75], "Al": [2.75, 2.79, 2.9, 2.99, 3.04, 3.06, 3.16]}, "next_atom_beyond_those_A": 3.56, "Voronoi_volume_A3": 18.1, "from_the_nearest_Al_site_A": 0.39}, "emptiest_Al_site_before_it_was_emptied": {"height_A": 1.06, "neighbours_A": {"Cu": [2.47, 2.58, 2.59], "Al": [2.76, 2.78, 2.88, 2.92, 3.0, 3.03, 3.06, 3.11, 3.13, 3.15]}, "next_atom_beyond_those_A": 3.18, "Voronoi_volume_A3": 15.9}, "nearest_atom_to_that_site_now_A": 2.49, "Sn_to_that_A": 2.91, "over_the_lowest_form_eV": {"r²SCAN": 0.87}}, {"form": "G", "Sn": {"height_A": 0.3, "neighbours_A": {"Cu": [2.55, 2.72, 2.73], "Al": [2.73, 2.77, 2.86, 2.92, 3.17, 3.21, 3.29]}, "next_atom_beyond_those_A": 3.59, "Voronoi_volume_A3": 18.6, "from_the_nearest_Al_site_A": 0.54}, "emptiest_Al_site_before_it_was_emptied": {"height_A": 2.21, "neighbours_A": {"Cu": [2.43, 2.44, 2.52, 2.56], "Al": [2.66, 2.72, 2.86, 2.91, 2.93, 3.01]}, "next_atom_beyond_those_A": 3.13, "Voronoi_volume_A3": 14.8}, "nearest_atom_to_that_site_now_A": 2.22, "Sn_to_that_A": 2.57, "host_atoms_well_off_their_sites": 1, "over_the_lowest_form_eV": {"r²SCAN": 1.04}}, {"form": "H", "Sn": {"height_A": 0.5, "neighbours_A": {"Cu": [2.52, 2.69, 2.72, 2.74], "Al": [2.58, 2.85, 2.91, 2.91]}, "next_atom_beyond_those_A": 3.43, "Voronoi_volume_A3": 18.4, "from_the_nearest_Al_site_A": 1.14}, "emptiest_Al_site_before_it_was_emptied": {"height_A": 1.04, "neighbours_A": {"Cu": [2.47, 2.62, 2.85], "Al": [2.66, 2.86, 2.87, 2.99, 3.03, 3.05, 3.15]}, "next_atom_beyond_those_A": 3.31, "Voronoi_volume_A3": 17.6}, "nearest_atom_to_that_site_now_A": 2.2, "Sn_to_that_A": 2.2, "host_atoms_well_off_their_sites": 2, "over_the_lowest_form_eV": {"r²SCAN": 1.23}}, {"form": "I", "Sn": {"height_A": 0.22, "neighbours_A": {"Cu": [2.54, 2.59, 2.76], "Al": [2.74, 2.79, 2.87, 2.88, 2.94, 2.98, 3.1, 3.3]}, "next_atom_beyond_those_A": 3.67, "Voronoi_volume_A3": 17.4, "from_the_nearest_Al_site_A": 0.16}, "emptiest_Al_site_before_it_was_emptied": {"height_A": 0.3, "neighbours_A": {"Cu": [2.43, 2.53, 2.63, 2.69], "Al": [2.72, 2.76, 2.77, 2.83, 2.89, 3.05]}, "next_atom_beyond_those_A": 3.19, "Voronoi_volume_A3": 16.1}, "nearest_atom_to_that_site_now_A": 2.49, "Sn_to_that_A": 3.06, "over_the_lowest_form_eV": {"r²SCAN": 1.32}}], "main_hops": [{"hop": 1, "between_forms": ["D", "B"], "atoms_that_move_A": [["Sn", 2.84], ["Cu", 2.31], ["Cu", 1.2], ["Al", 1.02], ["Al", 0.85]], "Sn_at_the_top": {"height_A": 0.62, "neighbours_A": {"Cu": [2.46, 2.51, 2.73, 2.8, 2.93], "Al": [2.64, 2.84, 3.1]}, "next_atom_beyond_those_A": 3.38, "Voronoi_volume_A3": 18.7}, "top_over_its_two_ends_eV": {"r²SCAN": [0.54, 1.03]}, "top_over_the_lowest_form_eV": {"r²SCAN": 1.32}}, {"hop": 2, "between_forms": ["C", "one that isn't listed"], "atoms_that_move_A": [["Al", 2.41], ["Cu", 1.29], ["Al", 0.86]], "Al_at_the_top": {"height_A": 0.47, "neighbours_A": {"Cu": [2.5, 2.84, 3.16], "Al": [2.6, 2.72, 2.74, 2.83, 2.91, 3.03]}, "next_atom_beyond_those_A": 3.43, "Voronoi_volume_A3": 19.5}, "top_over_the_lowest_form_eV": {"r²SCAN": 1.34}}, {"hop": 3, "between_forms": ["one that isn't listed", "one that isn't listed"], "atoms_that_move_A": [["Al", 3.12]], "Al_at_the_top": {"height_A": 2.22, "neighbours_A": {"Cu": [2.38, 2.4]}, "next_atom_beyond_those_A": 2.65, "Voronoi_volume_A3": 18.8}, "top_over_the_lowest_form_eV": {"r²SCAN": 1.38}}, {"hop": 4, "between_forms": ["F", "one that isn't listed"], "atoms_that_move_A": [["Al", 2.82], ["Sn", 0.82]], "Sn_at_the_top": {"height_A": 0.02, "neighbours_A": {"Cu": [2.58, 2.62, 2.76], "Al": [2.74, 2.84, 2.91, 3.0, 3.05, 3.07, 3.11]}, "next_atom_beyond_those_A": 3.56, "Voronoi_volume_A3": 18.4}, "top_over_the_lowest_form_eV": {"r²SCAN": 1.4}}, {"hop": 5, "between_forms": ["H", "I"], "atoms_that_move_A": [["Al", 2.32], ["Cu", 1.24], ["Sn", 1.03]], "Sn_at_the_top": {"height_A": 0.46, "neighbours_A": {"Cu": [2.56, 2.73, 2.82, 2.85, 2.99], "Al": [2.61, 2.81, 2.85, 2.87]}, "next_atom_beyond_those_A": 3.48, "Voronoi_volume_A3": 18.1}, "top_over_its_two_ends_eV": {"r²SCAN": [0.2, 0.11]}, "top_over_the_lowest_form_eV": {"r²SCAN": 1.43}}, {"hop": 6, "between_forms": ["C", "F"], "atoms_that_move_A": [["Al", 2.68], ["Cu", 1.37]], "Al_at_the_top": {"height_A": 0.44, "neighbours_A": {"Cu": [2.41, 2.65, 3.04], "Al": [2.6, 2.62, 2.75, 2.95]}, "next_atom_beyond_those_A": 3.22, "Voronoi_volume_A3": 18.9}, "top_over_its_two_ends_eV": {"r²SCAN": [0.78, 0.57]}, "top_over_the_lowest_form_eV": {"r²SCAN": 1.44}}, {"hop": 7, "between_forms": ["one that isn't listed", "one that isn't listed"], "atoms_that_move_A": [["Al", 2.31]], "Al_at_the_top": {"height_A": 1.74, "neighbours_A": {"Cu": [2.38, 2.38, 2.64], "Al": [2.68, 2.74, 2.83]}, "next_atom_beyond_those_A": 3.16, "Voronoi_volume_A3": 18.4}, "top_over_the_lowest_form_eV": {"r²SCAN": 1.45}}, {"hop": 8, "between_forms": ["G", "E"], "atoms_that_move_A": [["Al", 2.34], ["Al", 1.01]], "Al_at_the_top": {"height_A": 1.63, "neighbours_A": {"Cu": [2.34, 2.36]}, "next_atom_beyond_those_A": 2.62, "Voronoi_volume_A3": 16.9}, "top_over_its_two_ends_eV": {"r²SCAN": [0.49, 0.69]}, "top_over_the_lowest_form_eV": {"r²SCAN": 1.53}}], "lowest_route_along_[1-10]": {"hops_in_a_repeat": 31, "repeat_A": {"[1-10]": 8.49, "[11-1]": 4.87}, "highest_hop": 8, "migration_barrier_eV": {"r²SCAN": 1.53, "PBEsol": 1.4, "RPBE": 1.29}}, "lowest_route_along_[11-1]": {"hops_in_a_repeat": 19, "repeat_A": {"[1-10]": 0.0, "[11-1]": 9.75}, "highest_hop": 6, "migration_barrier_eV": {"r²SCAN": 1.44, "PBEsol": 1.4, "RPBE": 1.29}}}], "result": {"in the perfect crystal": {"migration_barrier_eV": {"r²SCAN": 0.8, "PBEsol": 0.71, "RPBE": 0.74}}, "along [1-10]": {"migration_barrier_eV": {"r²SCAN": 1.53, "PBEsol": 1.4, "RPBE": 1.29}}, "along [11-1]": {"migration_barrier_eV": {"r²SCAN": 1.44, "PBEsol": 1.4, "RPBE": 1.29}}, "segregation_energy_eV_negative_if_bound": {"r²SCAN": -1.16, "PBEsol": -1.17, "RPBE": -1.06}, "easiest_top_over_the_lowest_state_in_the_perfect_crystal_eV": {"r²SCAN": 0.28, "PBEsol": 0.24, "RPBE": 0.24}, "easiest_direction_less_the_perfect_crystal_eV": {"r²SCAN": 0.64, "PBEsol": 0.69, "RPBE": 0.56}, "agreement": "The methods agree on the sign. In r²SCAN, PBEsol and RPBE the migration barrier is higher along the boundary. They span 0.13 eV, or 19% of the largest.", "with_the_segregation_energy_counted": {"about": "That difference plus the segregation energy is the change in the activation energy of the flux that this defect carries, while it's dilute and in equilibrium with the perfect crystal. A strongly bound one soon fills its sites, and then gains less. Another defect may carry more.", "easiest_direction_less_the_perfect_crystal_eV": {"r²SCAN": -0.52, "PBEsol": -0.48, "RPBE": -0.5}, "agreement": "The methods agree on the sign. In r²SCAN, PBEsol and RPBE that flux has a lower activation energy along the boundary. They span 0.04 eV, or 8% of the largest."}, "log10_rates": {"about": "The common logarithm of (kT/h) exp(−E/kT), per second, with that migration barrier as E. The prefactor is assumed, and entropies and correlation are left out, so it may be off by a few powers of ten. It's for a defect that is already there.", "at_100_C": {"easiest direction": {"r²SCAN": -6.6, "PBEsol": -6.0, "RPBE": -4.5, "spread": 2.1}, "perfect crystal": {"r²SCAN": 2.1, "PBEsol": 3.3, "RPBE": 2.9, "spread": 1.2}}, "at_400_C": {"easiest direction": {"r²SCAN": 2.4, "PBEsol": 2.7, "RPBE": 3.5, "spread": 1.1}, "perfect crystal": {"r²SCAN": 7.2, "PBEsol": 7.8, "RPBE": 7.6, "spread": 0.6}}}}, "structures": {"of": "Sn in place of Al, with one Al vacancy, at the boundary, relaxed in r²SCAN", "cell_A": [[8.4873, 4.8752, 0.0], [0.0, 9.7504, 0.0], [0.0, 0.0, 24.1337]], "boundary_at_z_A": 12.07, "symbols": "Cu Cu Cu Cu Cu Cu Cu Cu Cu Cu Cu Al Al Al Al Al Al Al Al Al Al Al Al Al Al Al Cu Cu Cu Cu Cu Cu Cu Cu Cu Cu Cu Cu Cu Cu Cu Cu Cu Cu Cu Cu Cu Cu Cu Cu Cu Cu Cu Cu Cu Cu Cu Cu Cu Cu Cu Al Al Al Al Al Al Al Al Al Al Al Al Al Al Al Al Al Al Al Al Al Al Al Al Al Al Al Al Al Al Al Al Al Al Al Al Al Al Al Al Al Al Al Al Al Al Al Al Al Al Al Al Al Al Al Al Al Al Al Al Al Al Al Al Al Al Al Al Al Al Al Al Al Al Al Sn", "lowest_form_A": [[2.21, 10.49, 0.03], [5.4, 8.66, 0.21], [7.33, 7.24, 1.54], [7.44, 12.09, 1.56], [3.24, 7.19, 1.64], [3.24, 2.31, 1.65], [5.28, 12.27, 22.18], [5.28, 7.36, 22.19], [1.08, 7.25, 22.24], [1.07, 2.35, 22.29], [2.49, 5.52, 24.07], [5.26, 6.21, 0.24], [5.37, 11.35, 0.3], [1.02, 3.48, 0.87], [1.04, 8.43, 1.06], [6.68, 4.68, 1.79], [3.84, 9.62, 1.83], [6.82, 9.65, 1.85], [3.94, 4.65, 1.85], [4.6, 9.84, 22.17], [7.44, 8.48, 22.81], [7.35, 13.24, 23.09], [3.24, 3.05, 23.46], [3.14, 7.98, 23.46], [8.26, 5.86, 23.91], [8.46, 10.73, 23.94], [7.45, 6.04, 3.75], [7.48, 10.93, 3.8], [3.23, 6.01, 3.81], [3.22, 10.9, 3.83], [7.47, 4.84, 5.85], [7.47, 9.72, 5.87], [3.23, 9.7, 5.89], [3.22, 4.82, 5.9], [7.46, 13.41, 7.97], [7.49, 8.51, 7.94], [3.21, 8.51, 7.98], [3.22, 3.63, 7.98], [3.26, 2.42, 10.11], [3.18, 7.3, 10.12], [7.4, 7.35, 10.12], [7.48, 12.22, 10.17], [5.89, 9.18, 11.96], [7.02, 3.76, 12.27], [3.19, 6.02, 12.39], [1.09, 7.45, 13.54], [1.03, 2.54, 13.65], [5.23, 7.43, 13.67], [5.25, 12.29, 13.72], [1.06, 8.56, 15.83], [1.01, 3.72, 15.85], [5.25, 8.59, 15.88], [5.24, 3.75, 15.88], [1.02, 9.78, 17.92], [1.01, 4.91, 17.94], [5.26, 4.93, 17.97], [5.25, 9.81, 17.97], [1.01, 1.23, 20.02], [1.0, 6.11, 20.02], [5.26, 6.15, 20.05], [5.26, 11.0, 20.07], [1.13, 5.88, 2.4], [1.08, 1.11, 2.41], [5.34, 12.13, 3.08], [5.32, 7.3, 3.09], [8.25, 13.33, 3.77], [8.25, 8.43, 3.79], [2.42, 3.54, 3.83], [2.44, 8.41, 3.83], [5.35, 4.74, 4.46], [5.35, 9.62, 4.47], [1.09, 1.23, 5.22], [1.11, 6.11, 5.22], [6.71, 7.28, 5.86], [6.7, 12.16, 5.87], [3.99, 7.26, 5.9], [3.99, 2.38, 5.9], [1.1, 8.46, 6.55], [1.1, 3.56, 6.53], [5.35, 4.91, 7.3], [5.35, 9.78, 7.3], [8.29, 11.02, 7.93], [8.23, 6.1, 7.96], [2.44, 10.96, 7.98], [2.46, 6.08, 7.98], [5.34, 7.24, 8.58], [5.36, 12.14, 8.61], [1.08, 8.54, 9.37], [1.1, 3.79, 9.36], [6.78, 9.87, 9.83], [6.71, 4.87, 10.02], [4.02, 9.73, 9.98], [3.86, 4.85, 10.09], [1.07, 6.19, 10.96], [5.32, 11.72, 11.37], [5.34, 6.74, 11.32], [-0.06, 3.86, 11.86], [3.19, 8.47, 12.27], [3.13, 3.34, 12.39], [7.44, 11.09, 13.0], [7.44, 6.14, 13.16], [1.78, 9.93, 13.89], [4.97, 4.95, 13.67], [1.53, 5.01, 13.81], [4.54, 9.97, 13.94], [7.34, 8.71, 14.46], [7.43, 13.49, 14.62], [3.13, 2.48, 15.15], [3.14, 7.3, 15.09], [0.23, 1.31, 15.86], [0.24, 6.19, 15.86], [6.05, 11.08, 15.9], [6.02, 6.2, 15.88], [3.14, 9.87, 16.52], [3.13, 5.02, 16.53], [7.38, 13.4, 17.34], [7.37, 8.53, 17.28], [1.78, 7.34, 17.94], [1.78, 2.47, 17.93], [4.49, 7.37, 17.96], [4.49, 12.24, 17.96], [7.38, 6.19, 18.59], [7.38, 11.05, 18.6], [3.13, 9.72, 19.36], [3.14, 4.85, 19.37], [0.2, 3.61, 19.99], [0.22, 8.5, 20.01], [6.04, 3.68, 20.06], [6.03, 8.56, 20.06], [3.13, 7.38, 20.69], [3.13, 2.5, 20.69], [7.39, 5.94, 21.38], [7.39, 10.93, 21.4], [1.72, 4.75, 21.91], [1.76, 9.66, 21.92], [4.54, 4.93, 22.08], [1.14, 10.87, 11.06]], "top_of_the_easiest_route_A": [[2.21, 10.49, 0.03], [5.4, 8.66, 0.21], [7.33, 7.24, 1.54], [7.44, 12.09, 1.56], [3.24, 7.19, 1.64], [3.24, 2.31, 1.65], [5.28, 12.27, 22.18], [5.28, 7.36, 22.19], [1.08, 7.25, 22.24], [1.07, 2.35, 22.29], [2.49, 5.52, 24.07], [5.26, 6.21, 0.24], [5.37, 11.35, 0.3], [1.02, 3.48, 0.87], [1.04, 8.43, 1.06], [6.68, 4.68, 1.79], [3.84, 9.62, 1.83], [6.82, 9.65, 1.85], [3.94, 4.65, 1.85], [4.6, 9.84, 22.17], [7.44, 8.48, 22.81], [7.35, 13.24, 23.09], [3.24, 3.05, 23.46], [3.14, 7.98, 23.46], [8.26, 5.86, 23.91], [8.46, 10.73, 23.94], [7.45, 6.04, 3.74], [7.49, 10.93, 3.79], [3.23, 6.01, 3.8], [3.22, 10.9, 3.82], [7.48, 4.83, 5.85], [7.48, 9.71, 5.84], [3.22, 9.69, 5.86], [3.24, 4.82, 5.88], [7.46, 13.36, 7.96], [7.49, 8.51, 7.9], [3.21, 8.47, 7.94], [3.26, 3.65, 7.97], [3.23, 2.44, 10.09], [3.3, 7.29, 10.15], [7.37, 7.32, 10.04], [7.45, 12.13, 10.24], [5.35, 8.74, 11.49], [6.55, 3.88, 12.19], [3.17, 6.08, 12.39], [1.13, 7.44, 13.62], [1.05, 2.44, 13.75], [5.16, 7.39, 13.67], [5.25, 12.23, 13.73], [1.03, 8.56, 15.88], [1.0, 3.69, 15.91], [5.22, 8.59, 15.86], [5.27, 3.7, 15.91], [1.0, 9.78, 17.96], [1.01, 4.9, 17.97], [5.25, 4.92, 17.98], [5.25, 9.8, 17.98], [1.0, 1.23, 20.04], [1.0, 6.11, 20.03], [5.25, 6.14, 20.06], [5.25, 11.0, 20.07], [1.13, 5.89, 2.39], [1.08, 1.11, 2.4], [5.35, 12.13, 3.07], [5.32, 7.29, 3.08], [8.25, 13.33, 3.76], [8.25, 8.42, 3.78], [2.42, 3.54, 3.82], [2.43, 8.41, 3.81], [5.36, 4.73, 4.46], [5.35, 9.62, 4.44], [1.09, 1.23, 5.2], [1.12, 6.1, 5.21], [6.7, 7.28, 5.84], [6.73, 12.15, 5.86], [3.99, 7.26, 5.87], [4.02, 2.4, 5.87], [1.1, 8.43, 6.53], [1.12, 3.58, 6.52], [5.38, 4.92, 7.3], [5.33, 9.77, 7.24], [8.3, 10.98, 7.94], [8.24, 6.11, 7.88], [2.43, 10.99, 7.87], [2.48, 6.08, 7.97], [5.34, 7.25, 8.63], [5.35, 12.13, 8.61], [1.1, 8.42, 9.36], [1.1, 3.84, 9.34], [6.61, 9.85, 9.72], [7.04, 4.83, 10.0], [3.79, 9.78, 9.89], [3.77, 4.83, 10.13], [7.49, 11.24, 12.98], [1.15, 1.23, 10.33], [5.25, 11.51, 11.38], [5.55, 6.27, 11.52], [1.1, 6.17, 10.97], [2.89, 8.55, 12.22], [3.09, 3.2, 12.4], [8.55, 5.18, 12.5], [2.09, 9.99, 14.17], [4.78, 4.92, 13.83], [1.8, 4.97, 14.01], [4.75, 9.85, 13.72], [7.35, 8.52, 14.65], [7.4, 13.52, 14.56], [3.17, 2.51, 15.21], [3.14, 7.32, 15.16], [0.18, 1.28, 15.9], [0.22, 6.18, 15.86], [6.04, 11.04, 15.87], [6.0, 6.18, 15.89], [3.14, 9.87, 16.63], [3.14, 5.0, 16.57], [7.38, 13.39, 17.33], [7.36, 8.54, 17.38], [1.76, 7.34, 17.96], [1.77, 2.46, 17.98], [4.48, 7.35, 17.96], [4.48, 12.23, 17.98], [7.38, 6.16, 18.6], [7.38, 11.05, 18.61], [3.13, 9.72, 19.4], [3.13, 4.85, 19.39], [0.2, 3.61, 20.02], [0.21, 8.49, 20.02], [6.04, 3.67, 20.06], [6.03, 8.56, 20.07], [3.13, 7.38, 20.7], [3.13, 2.5, 20.7], [7.37, 5.94, 21.39], [7.39, 10.93, 21.41], [1.72, 4.75, 21.92], [1.75, 9.65, 21.94], [4.54, 4.92, 22.08], [-0.31, 3.8, 12.04]]}, "run_times": ["search for forms and paths on the learned potential PET-MAD, 3 runs (137 atoms): 36 to 3,427 s each on 16 vCPUs (AMD EPYC 9755, Intel Xeon).", "r²SCAN relaxations of forms, paths and saddles in the DFT code, 28 runs (137 atoms): 8 to 154 s each on one H100.", "force constants on the learned potential PET-MAD, from which DFT's optimiser starts, 21 runs (137 atoms): 55 to 259 s each on 8 vCPUs (AMD EPYC, AMD EPYC 9755, Intel Xeon).", "search for forms and paths on the learned potential PET-MAD, 17 runs (95 to 137 atoms): 3 to 403 s each on 8 vCPUs (AMD EPYC, AMD EPYC 9755, Intel Xeon).", "r²SCAN single point, with a search for lower electronic states, in the DFT code, 17 runs (137 atoms): 28 to 50 s each on one H100.", "PBEsol stresses of the perfect crystal, for its lattice, in the DFT code (6 atoms): 51 s on 16 vCPUs (AMD EPYC).", "PBEsol single point, with a search for lower electronic states, in the DFT code, 4 runs (137 atoms): 20 to 23 s each on one H100.", "RPBE stresses of the perfect crystal, for its lattice, in the DFT code (6 atoms): 49 s on 16 vCPUs (AMD EPYC).", "RPBE single point, with a search for lower electronic states, in the DFT code, 5 runs (137 to 138 atoms): 16 to 20 s each on one H100.", "r²SCAN single point, with a search for lower electronic states, in the DFT code (138 atoms): 25 s on one H200.", "PBEsol single point, with a search for lower electronic states, in the DFT code (138 atoms): 15 s on one H200.", "r²SCAN relaxations of forms, paths and saddles in the DFT code, 11 runs (95 atoms): 120 to 285 s each on 8 vCPUs (AMD EPYC 9755).", "r²SCAN single point, with a search for lower electronic states, in the DFT code, 8 runs (95 to 96 atoms): 247 to 702 s each on 8 vCPUs (AMD EPYC, AMD EPYC 9755).", "PBEsol single point, with a search for lower electronic states, in the DFT code, 5 runs (95 to 96 atoms): 120 to 180 s each on 8 vCPUs (AMD EPYC, AMD EPYC 9755).", "RPBE single point, with a search for lower electronic states, in the DFT code, 5 runs (95 to 96 atoms): 129 to 187 s each on 8 vCPUs (AMD EPYC, AMD EPYC 9755)."]}